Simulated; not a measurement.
{"material": "C2/c V₂Se₉(110) on P6₃/m LaBr₃(10-11)", "family": "junctions of semiconductors and insulators", "design": {"substrate": "LaBr3", "film": "V2Se9", "fit": 1}, "method": "One abrupt interface between two stoichiometric slabs in vacuum, at 0 K, with the film strained to the substrate. Indices are on the axes of each space group's standard setting. Each crystal was relaxed beforehand in r²SCAN+rVV10 in VASP. The learned potential PET-MAD ranked its faces and endings, and with D3 chose the arrangement, and but for magnetic metals and some other magnets set the film's thinning and inner displacements and each slab's far face, which DFT holds as they are. r²SCAN+rVV10 in our DFT code (PAW, 480 eV, dipole correction) relaxed up to 6 Å on each side of the interface, and the same atoms of each slab alone, for up to three pairs of endings. The values are those of the pair with the highest work of separation less the cost of its two cuts, which is the potential's less what the bare slabs gain in DFT. Band edges are those of the unstrained bulk crystals in HSE06, plus any spin–orbit shift from r²SCAN in VASP, lined up by the atoms' potentials in each slab's middle, and followed to the interface along any field there.", "check_against_measurements": {"summary": "The valence offsets were compared with published measurements on 103 pairs, whatever face was measured, and the conduction offsets on 40, many of them derived from measured gaps. They were 0.91 and 0.93 eV off (root mean square). Half of the valence offsets were within 0.38 eV, but 19 missed by over 1 eV, and the worst by 3.9 eV. Sorted afterwards, those with a face that is said to be made neutral by a partly filled plane, or with a warning of a field, did no better than predicting no change, and those with a gap of over 6 eV were about 1.2 eV off. The work and the dipole are unchecked. About a fifth of the library was added after this comparison: most of its magnets, ordered alloys and semimetals, every crystal of over 24 atoms, and those with Pr, Nd or a noble gas.", "properties": {"valence offset": {"bar": "missed, with a mean error in a change of 0.92 eV, against a bar of 0.35 and 1.76 for predicting no change", "least_change_taken_as_resolved": "0.95 eV"}, "conduction offset": {"bar": "missed, with a mean error in a change of 0.70 eV, against a bar of 0.35 and 1.42 for predicting no change", "least_change_taken_as_resolved": "0.95 eV"}}}, "warnings": ["Nothing tests how far the two crystals would react in time, or whether this interface could be grown. Other faces, endings or oxygen contents can give very different values."], "caution": "Some of these results are doubtful; see the notes after them.", "substrate": {"formula": "LaBr3", "space_group": "P6_3/m", "lattice_lengths_A": [7.973, 7.973, 4.515], "face": "(10-11)", "cells_in_the_ending": 1, "outer_planes_before_relaxing": "Br, Br at 0.4 Å, LaBr at 1.3 Å, LaBr at 2.1 Å", "on_the_relaxed_bare_face": "each element's outermost atom lies at a depth of 0.0 Å for Br and 1.5 Å for La", "hse06_gap_eV": 4.4, "r2scan_rvv10_gap_without_spin_orbit_coupling_eV": 3.61, "spin_orbit_coupling_included": true, "bare_ionisation_energy_eV": 7.69, "bare_electron_affinity_eV": 3.29}, "film": {"formula": "V2Se9", "space_group": "C2/c", "lattice_lengths_A": [10.542, 12.554, 8.15], "face": "(110)", "cells_in_the_ending": 1, "outer_planes_before_relaxing": "Se, Se at 0.7 Å, VSe at 1.1 Å, Se₄ at 2.4 Å (the cut goes through a plane of Se₂, and leaves it partly filled, with Se)", "on_the_relaxed_bare_face": "each element's outermost atom lies at a depth of 0.0 Å for Se and 1.7 Å for V", "note": "The lattice lengths are the unstrained crystal's, and the bare levels the strained film's.", "hse06_gap_eV": 1.53, "r2scan_rvv10_gap_without_spin_orbit_coupling_eV": 0.8, "spin_orbit_coupling_included": true, "bare_ionisation_energy_eV": 5.77, "bare_electron_affinity_eV": 4.24}, "fit": "2 cells of V₂Se₉(110) on 2 of LaBr₃(10-11), with [001] along [1-210], in 131.6 Å² and 212 atoms; the film is strained by +3.1% and −4.2% in the plane and −0.4% along its normal", "values": {"valence_offset_eV": 1.54, "conduction_offset_eV": -1.33, "work_of_separation_J_per_m2": 0.22, "shortest_distance_across_A": 2.55, "interface_dipole_eV": -0.38, "alignment": "straddling (type I), with the lower conduction edge in V₂Se₉ and the higher valence edge in V₂Se₉"}, "standard_errors": {}, "definitions": {"valence_offset_eV": "The film's valence edge less the substrate's.", "conduction_offset_eV": "The film's conduction edge less the substrate's.", "work_of_separation_J_per_m2": "The energy to part the interface into two relaxed slabs, with the film still strained.", "shortest_distance_across_A": "The shortest distance between an atom of the substrate and one of the film.", "interface_dipole_eV": "How far joining raises the film's levels against the substrate's, from where a common vacuum level puts them."}, "search": ["the learned potential PET-MAD, with D3's dispersion, relaxed 32 placings, and has a work of separation of 0.33 J/m² for this one", "LaBr₃ ends, before relaxing and in one cell of its face, in Br, Br at 0.4 Å, LaBr at 1.3 Å, LaBr at 2.1 Å", "V₂Se₉ ends, before relaxing and in one cell of its face, in Se, Se at 0.7 Å, VSe at 1.1 Å, Se₄ at 2.4 Å (the cut goes through a plane of Se₂, and leaves it partly filled, with Se)"], "other_endings": [], "bonding": "shortest distance across 2.55 Å (V–Br, the film's atom first); contacts within 1.17 times their covalent radii and 0.7 Å of both atoms' shortest: V–Br 1.5 per nm² at 2.55–2.64 Å, Se–La 3.0 per nm² at 3.15–3.44 Å", "structure": {"cell_A": [[7.973, 0.0, 0.0], [0.0, 16.5, 0.0], [0.0, 0.0, 57.6]], "symbols": "Br Br Br La La Br Br Br Br Br Br La La Br Br Br Br Br Br La La Br Br Br Br Br Br La La Br Br Br Br Br Br La La Br Br Br Br Br Br La La Br Br Br Br Br Br La La Br Br Br Br Br Br La La Br Br Br Br Br Br La La Br Br Br Br Br Br La La Br Br Br Se Se V Se Se Se Se Se V Se Se Se Se V Se Se Se Se Se V Se Se Se Se V Se Se Se Se Se V Se Se Se Se V Se Se Se Se Se V Se Se Se Se V Se Se Se Se Se V Se Se Se Se V Se Se Se Se Se V Se Se Se Se V Se Se Se Se Se V Se Se Se Se V Se Se Se Se Se V Se Se Se Se V Se Se Se Se Se V Se Se Se Se V Se Se Se Se Se V Se Se Se Se V Se Se Se Se Se V Se Se Se Se V Se Se Se Se Se V Se Se", "substrate_atoms": 80, "positions_from_the_learned_potential_A": [[2.15, 4.46, 6.98], [0.5, 0.73, 7.09], [6.81, 5.68, 7.66], [4.01, 6.22, 8.5], [0.03, 3.1, 8.95], [4.86, 3.25, 9.2], [6.68, 0.31, 9.99], [1.84, 5.11, 10.45], [2.07, 1.53, 10.67], [5.3, 6.29, 11.22], [7.13, 3.33, 11.94], [3.99, 3.62, 12.14], [7.97, 0.47, 12.77], [4.83, 0.77, 12.96], [2.73, 6.06, 13.72], [1.88, 2.6, 14.16], [6.09, 7.29, 14.52], [5.25, 3.83, 14.96], [7.13, 0.86, 15.72], [3.99, 1.16, 15.91], [3.99, 6.25, 16.54], [0.85, 6.55, 16.74], [2.73, 3.59, 17.5], [1.88, 0.13, 17.93], [6.09, 4.82, 18.3], [5.25, 1.36, 18.74], [3.14, 6.64, 19.5], [0.0, 6.94, 19.69], [3.95, 3.76, 20.3], [0.83, 4.06, 20.47], [2.72, 1.07, 21.35], [5.78, 5.85, 21.68], [6.11, 2.27, 22.05], [1.24, 7.06, 22.48], [2.92, 3.9, 23.36], [7.86, 4.4, 23.41], [4.06, 1.15, 24.11], [1.25, 0.47, 24.93], [6.77, 6.67, 24.99], [5.75, 3.3, 25.33], [6.13, 12.71, 6.98], [4.48, 8.98, 7.09], [2.83, 13.93, 7.66], [0.02, 14.47, 8.5], [4.01, 11.35, 8.95], [0.87, 11.5, 9.2], [2.69, 8.56, 9.99], [5.83, 13.36, 10.45], [6.05, 9.78, 10.67], [1.31, 14.54, 11.22], [3.14, 11.58, 11.94], [0.0, 11.87, 12.14], [3.99, 8.72, 12.77], [0.85, 9.02, 12.96], [6.71, 14.31, 13.72], [5.86, 10.85, 14.16], [2.11, 15.54, 14.52], [1.26, 12.08, 14.96], [3.14, 9.11, 15.72], [0.0, 9.41, 15.91], [7.97, 14.5, 16.54], [4.83, 14.8, 16.74], [6.71, 11.84, 17.5], [5.86, 8.38, 17.93], [2.11, 13.07, 18.3], [1.26, 9.61, 18.74], [7.13, 14.89, 19.5], [3.99, 15.19, 19.69], [0.05, 12.02, 20.3], [4.87, 12.31, 20.47], [6.7, 9.38, 21.28], [1.97, 14.14, 21.79], [2.13, 10.61, 22.34], [5.36, 15.41, 22.46], [7.21, 12.47, 23.25], [4.19, 12.7, 23.36], [7.86, 9.4, 24.07], [5.01, 10.21, 24.74], [3.97, 14.72, 25.52], [2.13, 8.29, 25.73], [5.4, 5.4, 50.62], [7.29, 8.01, 49.69], [5.0, 7.02, 48.88], [3.46, 5.22, 49.41], [0.68, 6.88, 48.12], [4.89, 9.43, 48.5], [7.23, 3.18, 47.86], [1.26, 10.29, 47.94], [7.24, 8.92, 47.31], [3.07, 8.02, 47.69], [6.0, 6.48, 46.92], [1.62, 4.88, 45.78], [3.96, 3.86, 45.8], [0.34, 10.87, 45.67], [6.2, 9.56, 45.12], [0.22, 8.43, 45.03], [2.78, 10.34, 44.81], [7.18, 4.69, 44.8], [3.88, 6.7, 43.67], [2.84, 4.37, 43.56], [0.38, 3.45, 43.18], [1.91, 6.45, 42.5], [4.92, 3.56, 42.42], [6.44, 6.55, 41.74], [3.99, 5.63, 41.36], [2.95, 3.29, 41.26], [7.63, 5.32, 40.13], [4.05, 7.92, 40.11], [6.6, 9.86, 39.88], [0.61, 8.73, 39.91], [6.49, 7.41, 39.26], [2.83, 6.15, 39.16], [5.2, 5.16, 39.12], [0.96, 3.37, 37.78], [3.37, 10.62, 37.74], [7.66, 9.36, 37.65], [5.57, 8.05, 37.0], [7.55, 6.91, 37.03], [2.14, 8.87, 36.79], [6.54, 3.22, 36.79], [3.24, 5.23, 35.65], [2.2, 2.9, 35.54], [7.71, 10.23, 35.16], [1.27, 4.97, 34.48], [4.28, 10.34, 34.41], [5.8, 5.08, 33.73], [3.35, 4.16, 33.35], [2.31, 10.07, 33.24], [6.99, 3.85, 32.14], [3.36, 6.42, 32.08], [5.84, 8.38, 31.96], [7.85, 7.27, 31.95], [5.8, 5.94, 31.27], [2.23, 4.61, 31.11], [4.57, 3.65, 31.11], [0.1, 10.24, 29.81], [2.76, 9.06, 29.71], [6.91, 7.88, 29.73], [4.86, 6.64, 29.04], [6.82, 5.45, 29.01], [1.37, 7.31, 28.95], [5.86, 10.08, 28.83], [2.8, 3.0, 26.99], [1.37, 9.56, 27.75], [6.94, 8.7, 27.26], [0.61, 3.59, 26.45], [5.4, 13.65, 50.62], [7.29, 16.26, 49.69], [5.0, 15.27, 48.88], [3.46, 13.48, 49.41], [0.68, 15.13, 48.12], [4.89, 1.18, 48.5], [7.23, 11.43, 47.86], [1.26, 2.04, 47.94], [7.24, 0.67, 47.31], [3.07, 16.27, 47.69], [6.0, 14.73, 46.92], [1.62, 13.13, 45.78], [3.96, 12.11, 45.8], [0.34, 2.62, 45.67], [6.2, 1.31, 45.12], [0.22, 0.18, 45.03], [2.78, 2.09, 44.81], [7.18, 12.94, 44.8], [3.88, 14.95, 43.67], [2.84, 12.62, 43.56], [0.38, 11.7, 43.18], [1.91, 14.7, 42.5], [4.92, 11.81, 42.42], [6.44, 14.8, 41.74], [3.99, 13.88, 41.36], [2.95, 11.54, 41.26], [7.63, 13.57, 40.13], [4.05, 16.17, 40.11], [6.6, 1.61, 39.88], [0.61, 0.48, 39.91], [6.49, 15.66, 39.26], [2.83, 14.4, 39.16], [5.2, 13.41, 39.12], [0.96, 11.62, 37.78], [3.37, 2.37, 37.74], [7.66, 1.11, 37.65], [5.57, 16.3, 37.0], [7.55, 15.16, 37.03], [2.14, 0.62, 36.79], [6.54, 11.47, 36.79], [3.24, 13.48, 35.65], [2.2, 11.14, 35.54], [7.71, 1.98, 35.16], [1.27, 13.22, 34.48], [4.28, 2.09, 34.41], [5.8, 13.33, 33.73], [3.35, 12.41, 33.35], [2.31, 1.82, 33.24], [6.97, 12.05, 32.15], [3.39, 14.69, 32.07], [5.99, 0.1, 31.84], [7.95, 15.42, 31.72], [5.82, 14.15, 31.22], [2.22, 12.9, 31.11], [4.56, 11.89, 31.13], [0.1, 1.89, 29.57], [2.7, 0.63, 29.23], [6.89, 16.04, 29.53], [4.81, 14.78, 29.02], [6.77, 13.59, 28.93], [1.26, 15.46, 28.43], [5.77, 1.72, 28.75], [2.71, 11.45, 27.39], [1.19, 1.29, 27.41], [6.74, 0.44, 27.05], [0.65, 11.57, 26.31]], "relaxed_positions_A": [[2.15, 4.46, 6.98], [0.5, 0.73, 7.09], [6.81, 5.68, 7.66], [4.01, 6.22, 8.5], [0.03, 3.1, 8.95], [4.86, 3.25, 9.2], [6.68, 0.31, 9.99], [1.84, 5.11, 10.45], [2.07, 1.53, 10.67], [5.3, 6.29, 11.22], [7.13, 3.33, 11.94], [3.99, 3.62, 12.14], [7.97, 0.47, 12.77], [4.83, 0.77, 12.96], [2.73, 6.06, 13.72], [1.88, 2.6, 14.16], [6.09, 7.29, 14.52], [5.25, 3.83, 14.96], [7.13, 0.86, 15.72], [3.99, 1.16, 15.91], [3.99, 6.25, 16.54], [0.85, 6.55, 16.74], [2.73, 3.59, 17.5], [1.88, 0.13, 17.93], [6.09, 4.82, 18.3], [5.25, 1.36, 18.74], [3.14, 6.64, 19.5], [0.0, 6.94, 19.69], [3.95, 3.76, 20.34], [0.82, 4.06, 20.45], [2.72, 1.08, 21.35], [5.77, 5.86, 21.66], [6.12, 2.28, 22.06], [1.26, 7.08, 22.46], [2.93, 3.96, 23.34], [7.86, 4.41, 23.42], [4.04, 1.19, 24.21], [1.23, 0.47, 24.79], [6.74, 6.7, 24.91], [5.73, 3.39, 25.33], [6.13, 12.71, 6.98], [4.48, 8.98, 7.09], [2.83, 13.93, 7.66], [0.02, 14.47, 8.5], [4.01, 11.35, 8.95], [0.87, 11.5, 9.2], [2.69, 8.56, 9.99], [5.83, 13.36, 10.45], [6.05, 9.78, 10.67], [1.31, 14.54, 11.22], [3.14, 11.58, 11.94], [0.0, 11.87, 12.14], [3.99, 8.72, 12.77], [0.85, 9.02, 12.96], [6.71, 14.31, 13.72], [5.86, 10.85, 14.16], [2.11, 15.54, 14.52], [1.26, 12.08, 14.96], [3.14, 9.11, 15.72], [0.0, 9.41, 15.91], [7.97, 14.5, 16.54], [4.83, 14.8, 16.74], [6.71, 11.84, 17.5], [5.86, 8.38, 17.93], [2.11, 13.07, 18.3], [1.26, 9.61, 18.74], [7.13, 14.89, 19.5], [3.99, 15.19, 19.69], [0.04, 12.02, 20.34], [4.86, 12.31, 20.45], [6.69, 9.38, 21.29], [1.96, 14.17, 21.77], [2.13, 10.62, 22.3], [5.35, 15.44, 22.45], [7.2, 12.52, 23.24], [4.18, 12.73, 23.37], [7.89, 9.42, 24.13], [5.0, 10.28, 24.73], [3.91, 14.7, 25.51], [2.16, 8.33, 25.7], [5.45, 5.41, 50.63], [7.34, 8.02, 49.7], [5.04, 7.03, 48.89], [3.5, 5.24, 49.42], [0.72, 6.89, 48.14], [4.93, 9.44, 48.51], [7.27, 3.19, 47.87], [1.3, 10.3, 47.95], [7.28, 8.93, 47.32], [3.11, 8.03, 47.7], [6.04, 6.5, 46.93], [1.66, 4.89, 45.79], [4.0, 3.87, 45.81], [0.38, 10.88, 45.68], [6.24, 9.57, 45.13], [0.26, 8.44, 45.04], [2.82, 10.35, 44.82], [7.22, 4.7, 44.81], [3.92, 6.71, 43.68], [2.88, 4.38, 43.57], [0.42, 3.46, 43.19], [1.95, 6.46, 42.51], [4.96, 3.57, 42.43], [6.49, 6.56, 41.75], [4.03, 5.64, 41.37], [2.99, 3.3, 41.27], [7.67, 5.33, 40.14], [4.09, 7.93, 40.12], [6.64, 9.87, 39.89], [0.66, 8.74, 39.92], [6.54, 7.42, 39.27], [2.87, 6.16, 39.17], [5.25, 5.17, 39.13], [1.01, 3.38, 37.79], [3.41, 10.63, 37.75], [7.7, 9.37, 37.66], [5.61, 8.07, 37.01], [7.59, 6.92, 37.04], [2.18, 8.88, 36.8], [6.58, 3.23, 36.8], [3.28, 5.24, 35.66], [2.24, 2.91, 35.55], [7.75, 10.24, 35.17], [1.32, 4.98, 34.49], [4.32, 10.35, 34.42], [5.85, 5.09, 33.74], [3.39, 4.17, 33.36], [2.35, 10.08, 33.26], [7.02, 3.9, 32.08], [3.35, 6.43, 32.08], [5.86, 8.4, 31.9], [7.86, 7.28, 31.93], [5.81, 5.96, 31.25], [2.2, 4.59, 31.16], [4.62, 3.65, 31.12], [0.09, 10.27, 29.79], [2.82, 8.99, 29.59], [6.93, 7.9, 29.68], [4.85, 6.67, 29.03], [6.82, 5.45, 29.02], [1.37, 7.29, 28.88], [5.84, 10.06, 28.83], [2.83, 2.96, 26.89], [1.29, 9.57, 27.76], [6.88, 8.7, 27.21], [0.65, 3.58, 26.36], [5.45, 13.66, 50.63], [7.34, 16.27, 49.7], [5.04, 15.28, 48.89], [3.5, 13.49, 49.42], [0.72, 15.14, 48.14], [4.93, 1.19, 48.51], [7.27, 11.44, 47.87], [1.3, 2.05, 47.95], [7.28, 0.68, 47.32], [3.11, 16.28, 47.7], [6.04, 14.75, 46.93], [1.66, 13.14, 45.79], [4.0, 12.12, 45.81], [0.38, 2.63, 45.68], [6.24, 1.32, 45.13], [0.26, 0.19, 45.04], [2.82, 2.1, 44.82], [7.22, 12.95, 44.81], [3.92, 14.96, 43.68], [2.88, 12.63, 43.57], [0.42, 11.71, 43.19], [1.95, 14.71, 42.51], [4.96, 11.82, 42.43], [6.49, 14.81, 41.75], [4.03, 13.89, 41.37], [2.99, 11.55, 41.27], [7.67, 13.58, 40.14], [4.09, 16.18, 40.12], [6.64, 1.62, 39.89], [0.66, 0.49, 39.92], [6.54, 15.67, 39.27], [2.87, 14.41, 39.17], [5.25, 13.42, 39.13], [1.01, 11.63, 37.79], [3.41, 2.38, 37.75], [7.7, 1.12, 37.66], [5.61, 16.32, 37.01], [7.59, 15.17, 37.04], [2.18, 0.63, 36.8], [6.58, 11.48, 36.8], [3.28, 13.49, 35.66], [2.24, 11.16, 35.55], [7.75, 1.99, 35.17], [1.32, 13.23, 34.49], [4.32, 2.1, 34.42], [5.85, 13.34, 33.74], [3.39, 12.42, 33.36], [2.35, 1.83, 33.26], [7.01, 12.12, 32.11], [3.38, 14.7, 32.05], [5.97, 0.13, 31.77], [7.95, 15.46, 31.7], [5.83, 14.17, 31.2], [2.21, 12.86, 31.16], [4.62, 11.88, 31.15], [0.05, 1.93, 29.49], [2.69, 0.64, 29.05], [6.88, 16.06, 29.48], [4.8, 14.77, 29.0], [6.76, 13.58, 28.94], [1.23, 15.42, 28.39], [5.72, 1.68, 28.73], [2.63, 11.48, 27.46], [1.1, 1.25, 27.31], [6.66, 0.4, 26.96], [0.65, 11.62, 26.25]], "largest_force_eV_per_A": 0.063}, "notes_on_the_results": {"warnings": ["The slab of V₂Se₉ carries a field, by which its levels are put 0.30 eV lower at the interface than in its middle. The values are less sure for that.", "Alone, the slab of V₂Se₉ has states deep in its gap, as a face that isn't fully reconstructed does. Its bare levels, the dipole and the work may therefore be far from a real surface's, and so may the line-up where the crystals hardly bond.", "The joined cell has next to no gap in r²SCAN, so the offsets depend on how the states there are filled.", "The joined cell has rearranged, moving an atom of Br in LaBr₃ by 3.4 Å, and another search could end elsewhere.", "The crystals have begun to react or mix, and the values include that. These atoms have lost at least half of their shortest bonds to their own crystal, and are bonded to the other: 2 Br of LaBr₃ (from La to V)."]}, "run_times": ["structure search with the learned potential PET-MAD and D3 (212 atoms): 743 s on 16 vCPUs (AMD EPYC).", "r²SCAN+rVV10 potentials and edges of a bulk crystal in our DFT code, 2 runs (8 to 22 atoms): 8 to 25 s each on 16 vCPUs (AMD EPYC, Intel Xeon).", "HSE06 band edges of a bulk crystal in our DFT code (8 atoms): 10 s on 16 vCPUs (AMD EPYC).", "HSE06 band edges of a bulk crystal in our DFT code (22 atoms): 12 s on 60 vCPUs (AMD EPYC).", "r²SCAN+rVV10 relaxation of a slab in our DFT code, 3 runs (80 to 212 atoms): 114 to 1,674 s each on 16 vCPUs (AMD EPYC).", "r²SCAN+rVV10 single point of a slab in our DFT code (212 atoms): 496 s on 60 vCPUs (Intel Xeon).", "r²SCAN+rVV10 single point of a slab in our DFT code, 2 runs (80 to 132 atoms): 66 to 285 s each on 16 vCPUs (AMD EPYC, Intel Xeon)."]}